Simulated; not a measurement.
{"material": "Fm-3m MnS(100) on Cmce Ta₃I₇(001)", "family": "junctions of semiconductors and insulators", "design": {"substrate": "Ta3I7", "film": "MnS", "fit": 1}, "method": "One abrupt interface between two stoichiometric slabs in vacuum, at 0 K, with the film strained to the substrate. Indices are on the axes of each space group's standard setting. Each crystal was relaxed beforehand in r²SCAN+rVV10 in VASP. The learned potential PET-MAD ranked its faces and endings, and with D3 chose the arrangement, and but for magnetic metals and some other magnets set the film's thinning and inner displacements and each slab's far face, which DFT holds as they are. r²SCAN+rVV10 in our DFT code (PAW, 480 eV, dipole correction) relaxed up to 6 Å on each side of the interface, and the same atoms of each slab alone, for up to three pairs of endings. The values are those of the pair with the highest work of separation less the cost of its two cuts, which is the potential's less what the bare slabs gain in DFT. Band edges are those of the unstrained bulk crystals in HSE06, plus any spin–orbit shift from r²SCAN in VASP, lined up by the atoms' potentials in each slab's middle, and followed to the interface along any field there.", "check_against_measurements": {"summary": "The valence offsets were compared with published measurements on 103 pairs, whatever face was measured, and the conduction offsets on 40, many of them derived from measured gaps. They were 0.91 and 0.93 eV off (root mean square). Half of the valence offsets were within 0.38 eV, but 19 missed by over 1 eV, and the worst by 3.9 eV. Sorted afterwards, those with a face that is said to be made neutral by a partly filled plane, or with a warning of a field, did no better than predicting no change, and those with a gap of over 6 eV were about 1.2 eV off. The work and the dipole are unchecked. About a fifth of the library was added after this comparison: most of its magnets, ordered alloys and semimetals, every crystal of over 24 atoms, and those with Pr, Nd or a noble gas.", "properties": {"valence offset": {"bar": "missed, with a mean error in a change of 0.92 eV, against a bar of 0.35 and 1.76 for predicting no change", "least_change_taken_as_resolved": "0.95 eV"}, "conduction offset": {"bar": "missed, with a mean error in a change of 0.70 eV, against a bar of 0.35 and 1.42 for predicting no change", "least_change_taken_as_resolved": "0.95 eV"}}}, "known_limit": "Our DFT code often warns that a k-mesh, which is shifted off Γ, lacks the crystal's symmetry. For 107 bulk crystals with that warning, the HSE06 gaps were within 0.1 eV of VASP's. Its effect on the slabs is untested.", "warnings": ["HSE06 can miss a magnet's gap by over 1 eV. It makes those of iron(III)'s and chromium(III)'s oxides too wide, and those of manganese(II)'s compounds too narrow.", "Only those faces of Ta₃I₇ that have small cells were tried, so it may have one of lower energy.", "Nothing tests how far the two crystals would react in time, or whether this interface could be grown. Other faces, endings or oxygen contents can give very different values."], "caution": "Some of these results are doubtful; see the notes after them.", "substrate": {"formula": "Ta3I7", "space_group": "Cmce", "lattice_lengths_A": [15.132, 14.595, 12.597], "face": "(001)", "cells_in_the_ending": 1, "outer_planes_before_relaxing": "I₂, I₂ at 0.3 Å, Ta₂ at 2.0 Å, Ta at 2.4 Å (the cut goes through a plane of I₅, and leaves it partly filled, with I₂)", "on_the_relaxed_bare_face": "each element's outermost atom lies at a depth of 0.0 Å for I and 2.0 Å for Ta", "hse06_gap_eV": 1.24, "r2scan_rvv10_gap_without_spin_orbit_coupling_eV": 0.93, "spin_orbit_coupling_included": true, "bare_ionisation_energy_eV": 5.57, "bare_electron_affinity_eV": 4.33}, "film": {"formula": "MnS", "space_group": "Fm-3m", "lattice_lengths_A": [5.145, 5.145, 5.145], "face": "(100)", "cells_in_the_ending": 1, "outer_planes_before_relaxing": "Mn₂S₂, Mn₂S₂ at 2.6 Å", "on_the_relaxed_bare_face": "each element's outermost atom lies at a depth of 0.0 Å for S and 0.2 Å for Mn", "space_group_note": "The group is that without the spins. The cell was relaxed in a magnetic order of lower symmetry.", "note": "The lattice lengths are the unstrained crystal's, and the bare levels the strained film's.", "hse06_gap_eV": 2.82, "r2scan_rvv10_gap_without_spin_orbit_coupling_eV": 1.64, "spin_orbit_coupling_included": false, "bare_ionisation_energy_eV": 5.29, "bare_electron_affinity_eV": 2.47}, "fit": "4 cells of MnS(100) on 1 of Ta₃I₇(001), with [001] along [1-10], in 110.4 Å² and 192 atoms; the film is strained by +3.8% and +0.5% in the plane and −1.0% along its normal", "values": {"valence_offset_eV": 0.59, "conduction_offset_eV": 2.16, "work_of_separation_J_per_m2": 0.24, "shortest_distance_across_A": 3.02, "interface_dipole_eV": 0.31, "alignment": "staggered (type II), with the lower conduction edge in Ta₃I₇ and the higher valence edge in MnS"}, "standard_errors": {"valence_offset_eV": 0.2, "conduction_offset_eV": 0.2, "interface_dipole_eV": 0.2}, "definitions": {"valence_offset_eV": "The film's valence edge less the substrate's.", "conduction_offset_eV": "The film's conduction edge less the substrate's.", "work_of_separation_J_per_m2": "The energy to part the interface into two relaxed slabs, with the film still strained.", "shortest_distance_across_A": "The shortest distance between an atom of the substrate and one of the film.", "interface_dipole_eV": "How far joining raises the film's levels against the substrate's, from where a common vacuum level puts them.", "standard_errors": "Rough allowances for tied endings, a field in a slab, charge in r²SCAN's bands or a semimetal's gap on the k-mesh. They aren't statistical, and leave out the method's own error."}, "search": ["the learned potential PET-MAD, with D3's dispersion, relaxed 32 placings, and has a work of separation of 0.21 J/m² for this one", "Ta₃I₇ ends, before relaxing and in one cell of its face, in I₂, I₂ at 0.3 Å, Ta₂ at 2.0 Å, Ta at 2.4 Å (the cut goes through a plane of I₅, and leaves it partly filled, with I₂)", "MnS ends, before relaxing and in one cell of its face, in Mn₂S₂, Mn₂S₂ at 2.6 Å", "the potential has no spin, and was given Mg in place of Mn"], "other_endings": [], "bonding": "shortest distance across 3.02 Å (Mn–I, the film's atom first); contacts within 1.17 times their covalent radii and 0.7 Å of both atoms' shortest: Mn–I 1.8 per nm² at 3.02–3.21 Å", "magnetism": ["bulk MnS is antiferromagnetic, with 4.3 µB on Mn, which came lowest from 3 collinear starts in VASP's r²SCAN before it was relaxed, by 76 meV for each magnetic atom; longer and non-collinear orders weren't tried, and the real crystal's may differ", "in our DFT code's spheres, which differ from VASP's, its magnetic atoms nearest the interface have 4.2 to 4.4 µB on Mn, against 4.3 µB on Mn at the bare face; inside the slab they have 4.3 µB on Mn", "MnS's cells are counted as magnetic ones, and its slab's moments needn't cancel", "with spins started as in the bulk, the joined cell has 0.0 µB, and its parts 0.0"], "moments_of_the_structures_atoms_bohr_magnetons": [0.0, -0.0, 0.0, -0.0, -0.0, 0.0, -0.0, -0.0, 0.0, 0.0, -0.0, -0.0, 0.0, -0.0, -0.0, 0.0, 0.0, -0.0, -0.0, -0.0, 0.0, -0.0, -0.0, -0.0, -0.0, -0.0, 0.0, 0.0, -0.0, 0.0, -0.0, 0.0, -0.0, -0.0, -0.0, -0.0, 0.0, 0.0, -0.0, 0.0, -0.0, 0.0, 0.0, -0.0, 0.0, -0.0, 0.0, -0.0, -0.0, 0.0, 0.0, -0.0, -0.0, 0.0, -0.0, -0.0, 0.0, -0.0, -0.0, -0.0, -0.0, 0.0, 0.0, 0.0, 0.0, 0.0, -0.0, -0.0, -0.0, -0.0, -0.0, -0.0, -0.0, 0.0, -0.0, -0.01, 0.0, 0.0, -0.01, -0.0, 4.31, 0.02, -4.31, -0.02, 4.34, -0.01, -4.34, 0.01, 4.3, 0.0, -4.3, -0.0, 4.3, -0.0, -4.3, 0.0, 4.27, -0.0, -4.27, 0.0, 4.28, 0.01, -4.29, -0.01, 4.26, -0.02, -4.25, 0.01, 4.31, 0.02, -4.31, -0.02, 4.34, -0.01, -4.34, 0.01, 4.3, 0.0, -4.3, -0.0, 4.3, -0.0, -4.3, 0.0, 4.3, -0.0, -4.27, 0.0, 4.3, 0.01, -4.3, -0.0, 4.25, -0.02, -4.4, 0.02, 4.31, 0.02, -4.31, -0.02, 4.34, -0.01, -4.34, 0.01, 4.3, 0.0, -4.3, -0.0, 4.3, -0.0, -4.3, 0.0, 4.28, -0.0, -4.27, 0.0, 4.31, 0.01, -4.31, -0.01, 4.26, -0.02, -4.26, 0.02, 4.31, 0.02, -4.31, -0.02, 4.34, -0.01, -4.34, 0.01, 4.3, 0.0, -4.3, -0.0, 4.3, -0.0, -4.3, 0.0, 4.27, -0.0, -4.27, 0.0, 4.28, 0.01, -4.31, -0.01, 4.25, -0.02, -4.25, 0.02], "structure": {"cell_A": [[10.512, 0.0, 0.0], [0.38, 10.505, 0.0], [0.0, 0.0, 57.6]], "symbols": "I I I I Ta Ta Ta I I I I I I Ta Ta Ta I I I I I I I I Ta Ta Ta I I I I I I Ta Ta Ta I I I I I I I I Ta Ta Ta I I I I I I Ta Ta Ta I I I I I I I I Ta Ta Ta I I I I I I Ta Ta Ta I I I I Mn S Mn S Mn S Mn S Mn S Mn S Mn S Mn S Mn S Mn S Mn S Mn S Mn S Mn S Mn S Mn S Mn S Mn S Mn S Mn S Mn S Mn S Mn S Mn S Mn S Mn S Mn S Mn S Mn S Mn S Mn S Mn S Mn S Mn S Mn S Mn S Mn S Mn S Mn S Mn S Mn S Mn S Mn S Mn S Mn S Mn S Mn S Mn S Mn S Mn S Mn S Mn S Mn S Mn S Mn S Mn S", "substrate_atoms": 80, "positions_from_the_learned_potential_A": [[1.86, 9.15, 6.75], [9.62, 6.6, 6.94], [0.45, 2.34, 7.08], [8.55, 10.26, 7.08], [10.33, 8.82, 8.74], [1.57, 0.48, 8.84], [9.44, 1.11, 9.18], [1.39, 6.82, 9.94], [4.07, 9.45, 9.85], [8.09, 7.81, 10.1], [2.85, 2.67, 10.04], [9.53, 3.7, 10.29], [6.85, 1.13, 10.31], [1.44, 9.4, 11.02], [0.56, 1.66, 11.44], [9.22, 9.99, 11.43], [4.08, 6.67, 13.06], [10.53, 8.2, 13.14], [2.31, 0.28, 13.14], [1.29, 4.11, 13.26], [6.74, 9.36, 13.26], [5.09, 2.95, 13.38], [7.76, 5.53, 13.38], [9.14, 1.42, 13.46], [6.01, 6.9, 15.08], [3.78, 4.75, 15.08], [6.51, 4.15, 15.49], [4.47, 8.95, 16.23], [1.78, 6.36, 16.23], [8.25, 7.95, 16.41], [2.65, 2.55, 16.41], [6.42, 1.55, 16.58], [9.11, 4.14, 16.58], [4.38, 6.36, 17.33], [4.88, 3.61, 17.73], [7.11, 5.76, 17.73], [1.75, 9.08, 19.36], [5.81, 7.55, 19.43], [3.13, 4.98, 19.43], [9.6, 6.4, 19.56], [4.15, 1.14, 19.56], [0.36, 2.3, 19.68], [8.58, 10.23, 19.68], [6.82, 3.83, 19.76], [10.33, 8.86, 21.38], [1.66, 0.51, 21.38], [9.45, 1.1, 21.79], [1.36, 6.81, 22.53], [4.04, 9.39, 22.53], [8.09, 7.8, 22.71], [2.8, 2.7, 22.71], [9.53, 3.7, 22.88], [6.85, 1.11, 22.88], [1.44, 9.4, 23.62], [0.57, 1.64, 24.03], [9.23, 10.0, 24.03], [4.08, 6.67, 25.65], [10.53, 8.2, 25.73], [2.31, 0.28, 25.73], [1.29, 4.11, 25.86], [6.74, 9.36, 25.86], [5.09, 2.95, 25.98], [7.76, 5.53, 25.98], [9.14, 1.42, 26.06], [6.01, 6.92, 27.66], [3.77, 4.74, 27.68], [6.5, 4.16, 28.1], [4.46, 8.97, 28.81], [1.77, 6.39, 28.79], [8.28, 7.97, 29.08], [2.65, 2.54, 29.04], [6.44, 1.58, 29.21], [9.13, 4.22, 29.26], [4.37, 6.38, 29.9], [4.87, 3.6, 30.38], [7.01, 5.76, 30.26], [5.87, 7.61, 32.02], [3.09, 5.02, 32.01], [4.16, 1.34, 32.29], [6.96, 3.89, 32.33], [6.99, 4.17, 50.67], [4.36, 4.17, 50.85], [4.46, 6.79, 50.67], [6.9, 1.54, 50.85], [4.36, 4.16, 48.26], [4.46, 6.79, 48.18], [6.9, 1.54, 48.26], [6.99, 4.16, 48.18], [4.46, 6.79, 45.64], [6.9, 1.54, 45.64], [6.99, 4.16, 45.64], [4.37, 4.16, 45.64], [6.89, 1.55, 43.09], [6.98, 4.17, 43.09], [4.35, 4.17, 43.09], [4.45, 6.8, 43.09], [6.97, 4.19, 40.54], [4.34, 4.19, 40.54], [4.44, 6.81, 40.54], [6.88, 1.56, 40.54], [4.35, 4.17, 37.93], [4.44, 6.81, 38.01], [6.86, 1.56, 37.92], [6.98, 4.18, 38.0], [9.51, 1.56, 35.52], [6.91, 1.55, 35.36], [6.96, 4.2, 35.49], [4.34, 4.21, 35.4], [4.27, 1.54, 50.67], [1.64, 1.54, 50.85], [1.74, 4.17, 50.67], [4.55, 9.42, 50.85], [1.64, 1.54, 48.26], [1.73, 4.17, 48.18], [4.55, 9.42, 48.26], [4.27, 1.54, 48.18], [1.74, 4.16, 45.64], [4.55, 9.42, 45.64], [4.27, 1.54, 45.64], [1.64, 1.54, 45.64], [4.54, 9.43, 43.09], [4.26, 1.55, 43.09], [1.63, 1.55, 43.09], [1.73, 4.17, 43.09], [4.25, 1.56, 40.54], [1.62, 1.56, 40.54], [1.72, 4.19, 40.54], [4.53, 9.44, 40.54], [1.64, 1.56, 37.91], [1.71, 4.19, 38.01], [4.54, 9.45, 37.91], [4.25, 1.55, 37.95], [7.17, 9.46, 35.52], [4.53, 9.4, 35.35], [4.25, 1.57, 35.27], [1.58, 1.56, 35.35], [1.93, 9.42, 50.67], [9.81, 9.42, 50.85], [9.53, 1.54, 50.67], [1.83, 6.79, 50.85], [9.81, 9.42, 48.26], [9.52, 1.54, 48.18], [1.83, 6.79, 48.26], [1.92, 9.42, 48.18], [9.53, 1.54, 45.64], [1.83, 6.79, 45.64], [1.93, 9.42, 45.64], [9.81, 9.42, 45.64], [1.82, 6.8, 43.09], [1.92, 9.43, 43.09], [9.8, 9.43, 43.09], [9.52, 1.55, 43.09], [1.91, 9.44, 40.54], [9.79, 9.44, 40.54], [9.5, 1.56, 40.54], [1.81, 6.81, 40.54], [9.79, 9.44, 37.92], [9.51, 1.56, 38.01], [1.82, 6.81, 37.92], [1.9, 9.43, 38.0], [4.44, 6.81, 35.5], [1.8, 6.81, 35.34], [1.9, 9.44, 35.5], [9.79, 9.42, 35.33], [9.72, 6.79, 50.67], [7.08, 6.79, 50.85], [7.18, 9.42, 50.67], [9.62, 4.16, 50.85], [7.09, 6.79, 48.26], [7.18, 9.42, 48.18], [9.62, 4.17, 48.26], [9.71, 6.79, 48.18], [7.18, 9.42, 45.64], [9.62, 4.16, 45.64], [9.72, 6.79, 45.64], [7.09, 6.79, 45.64], [9.61, 4.17, 43.09], [9.7, 6.8, 43.09], [7.08, 6.8, 43.09], [7.17, 9.43, 43.09], [9.69, 6.81, 40.54], [7.07, 6.81, 40.54], [7.16, 9.44, 40.54], [9.6, 4.19, 40.54], [7.06, 6.81, 37.94], [7.16, 9.44, 38.01], [9.6, 4.18, 37.92], [9.7, 6.81, 38.02], [1.7, 4.17, 35.52], [9.6, 4.19, 35.34], [9.7, 6.82, 35.53], [7.09, 6.82, 35.39]], "relaxed_positions_A": [[1.86, 9.15, 6.75], [9.62, 6.6, 6.94], [0.45, 2.34, 7.08], [8.55, 10.26, 7.08], [10.33, 8.82, 8.74], [1.57, 0.48, 8.84], [9.44, 1.11, 9.18], [1.39, 6.82, 9.94], [4.07, 9.45, 9.85], [8.09, 7.81, 10.1], [2.85, 2.67, 10.04], [9.53, 3.7, 10.29], [6.85, 1.13, 10.31], [1.44, 9.4, 11.02], [0.56, 1.66, 11.44], [9.22, 9.99, 11.43], [4.08, 6.67, 13.06], [10.53, 8.2, 13.14], [2.31, 0.28, 13.14], [1.29, 4.11, 13.26], [6.74, 9.36, 13.26], [5.09, 2.95, 13.38], [7.76, 5.53, 13.38], [9.14, 1.42, 13.46], [6.01, 6.9, 15.08], [3.78, 4.75, 15.08], [6.51, 4.15, 15.49], [4.47, 8.95, 16.23], [1.78, 6.36, 16.23], [8.25, 7.95, 16.41], [2.65, 2.55, 16.41], [6.42, 1.55, 16.58], [9.11, 4.14, 16.58], [4.38, 6.36, 17.33], [4.88, 3.61, 17.73], [7.11, 5.76, 17.73], [1.75, 9.08, 19.36], [5.81, 7.55, 19.43], [3.13, 4.98, 19.43], [9.6, 6.4, 19.56], [4.15, 1.14, 19.56], [0.36, 2.3, 19.68], [8.58, 10.23, 19.68], [6.82, 3.83, 19.76], [10.33, 8.86, 21.38], [1.66, 0.51, 21.38], [9.45, 1.1, 21.79], [1.36, 6.81, 22.53], [4.04, 9.39, 22.53], [8.09, 7.8, 22.71], [2.8, 2.7, 22.71], [9.53, 3.7, 22.88], [6.85, 1.11, 22.88], [1.44, 9.4, 23.62], [0.57, 1.64, 24.03], [9.23, 10.0, 24.03], [4.08, 6.67, 25.65], [10.53, 8.2, 25.73], [2.31, 0.28, 25.73], [1.29, 4.11, 25.86], [6.74, 9.36, 25.86], [5.09, 2.95, 25.98], [7.76, 5.53, 25.98], [9.14, 1.42, 26.06], [6.0, 6.89, 27.69], [3.78, 4.75, 27.69], [6.52, 4.13, 28.07], [4.47, 8.98, 28.82], [1.76, 6.38, 28.8], [8.27, 7.96, 29.09], [2.66, 2.57, 29.05], [6.44, 1.58, 29.23], [9.12, 4.21, 29.25], [4.33, 6.4, 29.92], [4.89, 3.64, 30.38], [7.0, 5.76, 30.26], [5.84, 7.6, 32.03], [3.09, 5.03, 32.03], [4.18, 1.38, 32.28], [6.96, 3.92, 32.34], [7.01, 4.15, 50.61], [4.37, 4.15, 50.79], [4.47, 6.78, 50.62], [6.91, 1.53, 50.79], [4.38, 4.15, 48.2], [4.47, 6.78, 48.13], [6.91, 1.53, 48.2], [7.0, 4.15, 48.12], [4.47, 6.78, 45.58], [6.91, 1.53, 45.58], [7.01, 4.15, 45.58], [4.38, 4.15, 45.58], [6.9, 1.54, 43.03], [7.0, 4.16, 43.03], [4.37, 4.16, 43.03], [4.46, 6.79, 43.03], [6.98, 4.17, 40.49], [4.36, 4.17, 40.49], [4.45, 6.8, 40.49], [6.89, 1.55, 40.49], [4.37, 4.15, 37.91], [4.45, 6.8, 37.98], [6.87, 1.54, 37.89], [6.99, 4.17, 37.98], [9.48, 1.59, 35.54], [6.91, 1.56, 35.35], [6.93, 4.24, 35.53], [4.33, 4.22, 35.4], [4.28, 1.53, 50.61], [1.65, 1.53, 50.79], [1.75, 4.15, 50.62], [4.56, 9.4, 50.79], [1.65, 1.53, 48.2], [1.75, 4.15, 48.13], [4.57, 9.41, 48.2], [4.28, 1.53, 48.12], [1.75, 4.15, 45.58], [4.57, 9.4, 45.58], [4.28, 1.53, 45.58], [1.66, 1.53, 45.58], [4.56, 9.41, 43.03], [4.27, 1.54, 43.03], [1.64, 1.54, 43.03], [1.74, 4.16, 43.03], [4.26, 1.55, 40.49], [1.63, 1.55, 40.49], [1.73, 4.17, 40.49], [4.55, 9.43, 40.49], [1.65, 1.53, 37.89], [1.72, 4.17, 37.98], [4.56, 9.44, 37.88], [4.26, 1.54, 37.91], [7.14, 9.49, 35.54], [4.53, 9.4, 35.34], [4.23, 1.6, 35.29], [1.57, 1.56, 35.35], [1.94, 9.41, 50.61], [9.82, 9.41, 50.79], [9.54, 1.53, 50.62], [1.84, 6.78, 50.79], [9.82, 9.4, 48.2], [9.53, 1.53, 48.13], [1.84, 6.78, 48.2], [1.94, 9.41, 48.12], [9.54, 1.53, 45.58], [1.84, 6.78, 45.58], [1.94, 9.4, 45.58], [9.82, 9.4, 45.58], [1.83, 6.79, 43.03], [1.93, 9.41, 43.03], [9.81, 9.41, 43.03], [9.53, 1.54, 43.03], [1.92, 9.43, 40.49], [9.8, 9.43, 40.49], [9.52, 1.55, 40.49], [1.82, 6.8, 40.49], [9.82, 9.42, 37.89], [9.52, 1.54, 37.98], [1.84, 6.79, 37.89], [1.92, 9.42, 37.97], [4.41, 6.84, 35.53], [1.8, 6.81, 35.33], [1.88, 9.48, 35.53], [9.78, 9.43, 35.33], [9.73, 6.78, 50.61], [7.1, 6.78, 50.79], [7.2, 9.41, 50.62], [9.63, 4.15, 50.79], [7.1, 6.78, 48.2], [7.19, 9.41, 48.13], [9.63, 4.15, 48.2], [9.72, 6.78, 48.12], [7.2, 9.4, 45.58], [9.63, 4.15, 45.58], [9.73, 6.78, 45.58], [7.1, 6.78, 45.58], [9.62, 4.16, 43.03], [9.72, 6.79, 43.03], [7.09, 6.79, 43.03], [7.18, 9.41, 43.03], [9.71, 6.8, 40.49], [7.08, 6.8, 40.49], [7.17, 9.43, 40.49], [9.61, 4.17, 40.49], [7.09, 6.79, 37.91], [7.18, 9.43, 37.98], [9.62, 4.16, 37.89], [9.72, 6.8, 37.99], [1.67, 4.2, 35.55], [9.6, 4.2, 35.33], [9.68, 6.85, 35.55], [7.09, 6.83, 35.39]], "largest_force_eV_per_A": 0.059}, "notes_on_the_results": {"warnings": ["Ta₃I₇'s bare levels, and so the dipole, are those of its partly filled plane, and may be far from a real surface's. So may the line-up, where the crystals hardly bond.", "In r²SCAN's narrower gaps the two crystals' bands overlap, so charge that passes between them may make the offsets too small."]}, "run_times": ["structure search with the learned potential PET-MAD and D3 (192 atoms): 250 s on 16 vCPUs (AMD EPYC).", "r²SCAN+rVV10 potentials and edges of a bulk crystal in our DFT code, 2 runs (4 to 40 atoms): 8 to 30 s each on 16 vCPUs (AMD EPYC, Intel Xeon).", "HSE06 band edges of a bulk crystal in our DFT code (40 atoms): 36 s on 60 vCPUs (AMD EPYC).", "HSE06 band edges of a bulk crystal in our DFT code (4 atoms): 10 s on 16 vCPUs (Intel Xeon).", "r²SCAN+rVV10 relaxation of a slab in our DFT code (192 atoms): 1,129 s on 60 vCPUs (Intel Xeon).", "r²SCAN+rVV10 single point of a slab in our DFT code (192 atoms): 389 s on 60 vCPUs (Intel Xeon).", "r²SCAN+rVV10 relaxation of a slab in our DFT code, 2 runs (80 to 112 atoms): 213 to 245 s each on 16 vCPUs (Intel Xeon).", "r²SCAN+rVV10 single point of a slab in our DFT code, 2 runs (80 to 112 atoms): 64 to 78 s each on 16 vCPUs (Intel Xeon)."]}